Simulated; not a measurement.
{"capacitor": "A film of wurtzite Al₀.₆₇Sc₀.₃₃N (0001), 8 cation planes thick, at the polar bulk's lattice, between Hf(0001) electrodes", "model": "It's a periodic stack at 0 K, which starts as one domain with abrupt, coherent interfaces, though the search may move their outermost anions. One slab of the electrode joins the film's top to the next image's bottom, which shorts the capacitor. The cell's area is 27.6 Å², each plane has 3 of the film's cations, and the electrodes are strained onto it. The alloy is one ordered arrangement, with the same composition in every layer, and its rarer cations in zigzag chains of neighbours across the film, so its gap can differ from a random alloy's. Unless a change is named, the film starts stoichiometric, in whole bilayers. Polarisation is counted from the flat, layered form's, so it points to the metal-polar face.", "method": "Plane-wave PAW DFT in VASP 6.6.1 at 520 eV, with 6 irreducible k-points, Gaussian smearing of 0.15 eV and no spin. For each face the learned potential PET-MAD proposed structures, from a basin-hopping search of the registry and the outermost atoms' places, at one orientation of the electrode. Where it found several low ones, they were ranked by three DFT steps each, in a film of 6 cation planes whose middle was held as in the bulk. The whole stack's atoms and its third cell vector were then relaxed in r²SCAN+rVV10, with PET-MAD proposing the steps. Every other method is a single point on that structure. A barrier is the distance from the Fermi level to the film's band edge, extrapolated to its outermost cations along the straight line of the electrostatic potential at its middle's atoms, whose slope is the field. In a polar (001) fluorite that line is fitted with a tail from each face, which falls to 31% a plane, so its field is the one that the middle would have without the faces' distortions. r²SCAN+rVV10's edges are those of a crystal that repeats the film's middle, on a Γ-centred mesh and without spin–orbit coupling. Each other method's edges are those, moved by its difference from r²SCAN+rVV10 in the bulk. r²SCAN+rVV10, PBEsol, LDA and RPBE, whose gaps are too small, are each self-consistent in the whole stack, as is TASK, whose gap is wider. The values with HSE06's edges keep r²SCAN+rVV10's potential and Fermi level in the stack. Here HSE06 is also self-consistent in the whole stack, electrode included, on a coarser mesh of 2 irreducible k-points. Its difference from r²SCAN+rVV10 on that mesh is added to r²SCAN+rVV10's values on the usual one. A hybrid isn't reliable in metals, so neither HSE06 value is a reference for the other. As a second code, Quantum ESPRESSO 7.5 repeats PBEsol on the same structure and k-points, with PseudoDojo's norm-conserving pseudopotentials at 84 Ry.", "known_errors": "These ideal interfaces miss our marks against measured ones, which are rough, oxidised and full of defects. Our 52 barriers with HSE06's edges are a mean of 0.6 eV (28%) off, counting three that we couldn't calculate as wholly wrong, and their changes between electrodes 0.47 eV (94%), with 71% of signs right. In GaN the Fermi level always came out too near the valence band, by up to 1.2 eV. In our own tests, HSE06 in the whole stack differed from its edges alone by a mean of 0.15 eV, and by up to 0.7 (25%). An electrode twice as thick moved two stacks' barriers by up to 0.07 eV (3%), and Quantum ESPRESSO matched VASP's PBEsol barriers to a mean of 0.01 eV (under 1%). Faces of nearly the same energy can have very different barriers, and the search can miss a lower one. Between HfO₂, Hf₀.₅Zr₀.₅O₂ and ZrO₂ on one electrode, beyond the usual shift between those films, 30% of the barriers differed by over 0.25 eV (14% of their mean), and the worst by 2.5 eV, which can reverse the change on switching. So such a difference may come from the face that was found, and not from the film or electrode.", "doubts": ["Some of these results are doubtful; see the notes after them."], "the_film's_bulk": {"lattice": "stress-free", "atoms_in_its_cell": 12, "that_cell's_r²SCAN+rVV10_edges_A": [5.636, 5.657, 4.96], "angles_deg": [90.0, 90.0, 119.9], "gaps_eV": {"r²SCAN+rVV10": 3.28, "PBEsol": 2.8, "LDA": 2.75, "RPBE": 2.94, "TASK": 3.93, "HSE06": 4.2}, "the_polar_phase's_r²SCAN+rVV10_polarisation_across_the_film_uC_per_cm2": 106.3, "its_PBEsol_optical_permittivity": 5.7}, "the_electrodes": {"crystal": "hcp Hf", "face": "Hf(0001)", "r²SCAN+rVV10_bulk_a_b_c_A": [3.184, 3.184, 5.018], "principal_strains_to_fit_the_film_percent": [2.7, 2.2], "atomic_planes": 4, "atoms_in_its_first_plane": {"Hf": 3}}, "outcome_polarised_upwards": "It stays polar, with 102% of the bulk's polarisation across its middle.", "barriers_at_the_bottom_and_top_eV": {"HSE06's edges on r²SCAN+rVV10's line-up": {"for_electrons": [0.45, 1.2], "for_holes": [3.65, 2.91]}, "r²SCAN+rVV10": {"for_electrons": [0.11, 0.86], "for_holes": [3.08, 2.34]}, "PBEsol": {"for_electrons": [-0.02, 0.65], "for_holes": [2.73, 2.05]}, "LDA": {"for_electrons": [-0.05, 0.62], "for_holes": [2.7, 2.04]}, "RPBE": {"for_electrons": [0.06, 0.76], "for_holes": [2.79, 2.09]}, "TASK": {"for_electrons": [0.3, 1.12], "for_holes": [3.53, 2.71]}, "HSE06 in the whole stack": {"for_electrons": [0.28, 1.18], "for_holes": [3.83, 2.93]}, "PBEsol in Quantum ESPRESSO": {"for_electrons": [-0.01, 0.67], "for_holes": [2.73, 2.05]}}, "barriers_on_the_coarser_mesh_eV": {"r²SCAN+rVV10": {"for_electrons": [0.08, 0.93], "for_holes": [3.12, 2.27]}, "HSE06": {"for_electrons": [0.24, 1.25], "for_holes": [3.86, 2.86]}}, "notes_on_the_results": {"doubts": ["In this stack, the bottom face reacted in the search and isn't abrupt, as the electrode took 1 of the film's N in each cell, against 3 of its cations in a plane.", "In this stack, the top face reacted in the search and isn't abrupt, as the electrode took 1 of the film's N in each cell, against 3 of its cations in a plane.", "In this stack, in r²SCAN+rVV10 a band edge at a face is within 0.3 eV of the Fermi level or past it, so carriers may spill into the film and screen it more than they would with the true gap."]}, "run_times": ["search for an interface's structure with the learned potential PET-MAD, 2 runs (36 atoms): 140 to 194 s each on 32 vCPUs (AMD EPYC).", "first relaxation of a capacitor with the learned potential PET-MAD, 5 runs (48 to 60 atoms): 12 to 18 s each on 8 vCPUs (AMD EPYC, Intel Xeon).", "PBEsol single points of a capacitor, and of a crystal that repeats its film's middle, in Quantum ESPRESSO (60 atoms): 826 s on 32 vCPUs (Intel Xeon)."]}